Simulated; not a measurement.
{"material": "Pm-3m ThTe(110) on R3m InGaZnO₄(11-20)", "family": "metals on semiconductors and insulators", "design": {"substrate": "InGaZnO4", "film": "ThTe", "fit": 1}, "method": "One abrupt interface between two stoichiometric slabs in vacuum, at 0 K, with the film strained to the substrate. Indices are on the axes of each space group's standard setting. Each crystal was relaxed beforehand in r²SCAN+rVV10 in VASP. The learned potential PET-MAD ranked its faces and endings, and with D3 chose the arrangement, and but for magnetic metals and some other magnets set the film's thinning and inner displacements and each slab's far face, which DFT holds as they are. r²SCAN+rVV10 in our DFT code (PAW, 480 eV, dipole correction) relaxed up to 6 Å on each side of the interface, and the same atoms of each slab alone, for up to three pairs of endings. The values are those of the pair with the highest work of separation less the cost of its two cuts, which is the potential's less what the bare slabs gain in DFT. Band edges are those of the unstrained bulk crystals in HSE06, plus any spin–orbit shift from r²SCAN in VASP, lined up by the atoms' potentials in each slab's middle, and followed to the interface along any field there.", "check_against_measurements": {"summary": "The barriers were compared with published measurements on 249 pairs, whatever face was measured and with a pair's two barriers related by its measured gap, and were 0.45 eV off for electrons and 0.53 for holes (root mean square), with the largest misses on wide gaps. Their differences between two substrates under one metal beat predicting none, though for electrons only narrowly without the gaps of over 5 eV, but those between two metals on one substrate didn't: they were 0.44 eV off against 0.38, though 70% of those measured at 0.2 eV or more had the right sign. The works were compared with those of 62 pairs, mostly from liquid drops on ceramics or glass and then raised by 28% (the median by which the solid metals' calculated surface energies exceed their liquids' measured surface tensions), and were 0.76 J/m² too high on average, most of all on nitrides, SiC and diamond, and their differences were worse than predicting none (1.04 against 0.54 J/m²). The dipole is unchecked. Where two metals' barriers were calculated to differ by 0.65 eV or more, the measured difference was typically a third of that, so a ranking of metals is the calculation's, and may not hold in real contacts. The 25 electron barriers that were calculated at 0.6 eV or less, with 1.5 eV or more for holes, were 0.5 eV too low on average. About a fifth of the library was added after this comparison: most of its magnets, ordered alloys and semimetals, every crystal of over 24 atoms, and those with Pr, Nd or a noble gas. Eleven electron barriers with those metals, seven of them Cr's, were then 0.77 eV off, or 0.43 without Cr on BN, which was 2.2 eV too low. Three more were stopped unfinished.", "properties": {"electron barrier": {"bar": "missed, with an error in a change of substrate of 0.63 eV, against a bar of 0.40 and 1.31 for predicting no change", "least_change_taken_as_resolved": "0.65 eV"}, "hole barrier": {"bar": "missed, with an error in a change of substrate of 0.80 eV, against a bar of 0.40 and 1.71 for predicting no change", "least_change_taken_as_resolved": "0.8 eV"}}, "failed": {"a barrier's change between two metals on one substrate": "an error of 0.44 eV, against a bar of 0.40 and 0.38 for predicting no change", "work of separation": "an error in a change of 1.04 J/m², against a bar of 0.45 and 0.54 for predicting no change"}}, "known_limit": "Against measurements of liquid metals on crystals with a gap, this method's works of separation did worse than predicting no change. They are those of ideal, clean faces, and can be many times the measured ones, above all on diamond, SiC and nitrides. Our DFT code often warns that a k-mesh, which is shifted off Γ, lacks the crystal's symmetry. For 107 bulk crystals with that warning, the HSE06 gaps were within 0.1 eV of VASP's. Its effect on the slabs is untested.", "warnings": ["InGaZnO₄ is a small ordered cell, which stands for a crystal whose mixed atoms are usually disordered. Its gap and band edges may differ from a random one's by a few tenths of an eV.", "Nothing tests how far the two crystals would react in time, or whether this interface could be grown. Other faces, endings or oxygen contents can give very different values."], "caution": "Some of these results are doubtful; see the notes after them.", "substrate": {"formula": "InGaZnO4", "space_group": "R3m", "lattice_lengths_A": [3.31, 3.31, 25.721], "face": "(11-20)", "cells_in_the_ending": 1, "outer_planes_before_relaxing": "InGaZnO₄, InGaZnO₄ at 1.7 Å", "on_the_relaxed_bare_face": "each element's outermost atom lies at a depth of 0.0 Å for O, 0.3 Å for In, 0.3 Å for Ga and 0.4 Å for Zn", "hse06_gap_eV": 2.99, "r2scan_rvv10_gap_without_spin_orbit_coupling_eV": 1.71, "spin_orbit_coupling_included": true, "bare_ionisation_energy_eV": 7.15, "bare_electron_affinity_eV": 4.16}, "film": {"formula": "ThTe", "space_group": "Pm-3m", "lattice_lengths_A": [3.852, 3.852, 3.852], "face": "(110)", "cells_in_the_ending": 1, "outer_planes_before_relaxing": "ThTe, ThTe at 2.7 Å", "on_the_relaxed_bare_face": "each element's outermost atom lies at a depth of 0.0 Å for Te and 0.2 Å for Th", "note": "The lattice lengths are the unstrained crystal's, and the bare levels the strained film's.", "bare_work_function_eV": 2.62}, "fit": "7 cells of ThTe(110) on 3 of InGaZnO₄(11-20), with [1-1-2] along [2-201], in 147.5 Å² and 301 atoms; the film is strained by +2.7% and −2.3% in the plane and +0.1% along its normal", "values": {"electron_barrier_eV": -0.2, "hole_barrier_eV": 3.19, "work_of_separation_J_per_m2": 2.56, "shortest_distance_across_A": 1.98, "interface_dipole_eV": -1.34}, "standard_errors": {"electron_barrier_eV": 0.2, "hole_barrier_eV": 0.2, "interface_dipole_eV": 0.2}, "definitions": {"electron_barrier_eV": "The substrate's conduction edge less the Fermi level.", "hole_barrier_eV": "The Fermi level less the substrate's valence edge.", "work_of_separation_J_per_m2": "The energy to part the interface into two relaxed slabs, with the film still strained.", "shortest_distance_across_A": "The shortest distance between an atom of the substrate and one of the film.", "interface_dipole_eV": "How far joining raises the film's levels against the substrate's, from where a common vacuum level puts them.", "standard_errors": "Rough allowances for tied endings, a field in a slab, charge in r²SCAN's bands or a semimetal's gap on the k-mesh. They aren't statistical, and leave out the method's own error."}, "search": ["the learned potential PET-MAD, with D3's dispersion, relaxed 32 placings, and has a work of separation of 2.47 J/m² for this one", "InGaZnO₄ ends, before relaxing and in one cell of its face, in InGaZnO₄, InGaZnO₄ at 1.7 Å", "ThTe ends, before relaxing and in one cell of its face, in ThTe, ThTe at 2.7 Å"], "other_endings": [], "bonding": "shortest distance across 1.98 Å (Th–O, the film's atom first); contacts within 1.17 times their covalent radii and 0.7 Å of both atoms' shortest: Th–O 8.8 per nm² at 1.98–2.33 Å, Te–Zn 0.7 per nm² at 2.73 Å, Th–Ga 0.7 per nm² at 3.07 Å", "structure": {"cell_A": [[-3.822, 8.574, 0.0], [-13.377, -8.574, 0.0], [0.0, 0.0, 44.8]], "symbols": "Zn In Ga O O O O Zn In Ga O O O O Zn In Ga O O O O Zn In Ga O O O O Zn In Ga O O O O Zn In Ga O O O O Zn In Ga O O O O Zn In Ga O O O O Zn In Ga O O O O Zn In Ga O O O O Zn In Ga O O O O Zn In Ga O O O O Zn In Ga O O O O Zn In Ga O O O O Zn In Ga O O O O Zn In Ga O O O O Zn In Ga O O O O Zn In Ga O O O O Zn In Ga O O O O Zn In Ga O O O O Zn In Ga O O O O Zn In Ga O O O O Zn In Ga O O O O Zn In Ga O O O O Zn In Ga O O O O Zn In Ga O O O O Zn In Ga O O O O Zn In Ga O O O O Zn In Ga O O O O Zn In Ga O O O O Zn In Ga O O O O Zn In Ga O O O O Zn In Ga O O O O Th Te Th Te Th Te Th Te Th Te Th Te Th Te Th Te Th Te Th Te Th Te Th Te Th Te Th Te Th Te Th Te Th Te Th Te Th Te Th Te Th Te Th Te Th Te Th Te Th Te Th Te Th Te Th Te Th Te Th Te Th Te Th Te Th Te Th Te Th Te", "substrate_atoms": 231, "positions_from_the_learned_potential_A": [[-5.37, 0.28, 7.44], [-9.53, 3.44, 7.33], [-4.01, -2.56, 7.34], [-5.86, -2.84, 7.21], [-3.81, -0.74, 7.1], [-7.58, 4.18, 7.07], [-5.42, 2.14, 7.18], [-8.55, -0.01, 8.72], [-6.66, 3.05, 8.74], [-4.81, 6.09, 8.82], [-6.7, 6.1, 8.88], [-0.88, -0.51, 8.71], [-10.59, 4.14, 9.05], [-8.55, 2.0, 8.74], [-5.71, -0.02, 10.49], [-9.55, 2.96, 10.5], [-7.65, 6.05, 10.5], [-5.73, -2.4, 10.48], [-3.78, -0.5, 10.43], [-7.68, 4.1, 10.46], [-5.75, 1.94, 10.47], [-8.6, 0.01, 12.13], [-6.69, 3.03, 12.13], [-4.78, 6.06, 12.13], [-6.69, 6.07, 12.13], [-0.96, -0.55, 12.13], [-10.51, 4.11, 12.13], [-8.6, 1.97, 12.13], [-5.73, 0.01, 13.78], [-9.55, 3.03, 13.78], [-7.64, 6.06, 13.78], [-5.73, -2.5, 13.78], [-3.82, -0.55, 13.78], [-7.64, 4.11, 13.78], [-5.73, 1.97, 13.78], [-8.6, 0.01, 15.44], [-6.69, 3.03, 15.44], [-4.78, 6.06, 15.44], [-6.69, 6.07, 15.44], [-0.96, -0.55, 15.44], [-10.51, 4.11, 15.44], [-8.6, 1.97, 15.44], [-5.73, 0.01, 17.09], [-9.55, 3.03, 17.09], [-7.64, 6.06, 17.09], [-5.73, -2.5, 17.09], [-3.82, -0.55, 17.09], [-7.64, 4.11, 17.09], [-5.73, 1.97, 17.09], [-8.6, 0.01, 18.74], [-6.69, 3.03, 18.74], [-4.78, 6.06, 18.74], [-6.69, 6.07, 18.74], [-0.96, -0.55, 18.74], [-10.51, 4.11, 18.74], [-8.6, 1.97, 18.74], [-5.71, 0.03, 20.32], [-9.57, 3.1, 20.39], [-7.64, 6.07, 20.42], [-5.73, -2.58, 20.38], [-3.81, -0.56, 20.45], [-7.62, 4.14, 20.42], [-5.74, 1.99, 20.46], [-8.47, 0.14, 22.0], [-6.66, 3.15, 22.02], [-4.7, 6.08, 22.07], [-6.62, 6.07, 22.1], [-0.9, -0.48, 22.13], [-10.61, 4.08, 22.13], [-8.53, 2.09, 22.06], [-5.49, -0.42, 23.48], [-9.55, 3.13, 23.79], [-7.42, 6.09, 23.86], [-5.4, -2.39, 23.35], [-3.53, -0.35, 24.02], [-6.52, 3.42, 24.13], [-6.61, 0.61, 24.55], [-13.01, -8.29, 7.44], [-3.8, 3.44, 7.33], [-15.48, -2.56, 7.34], [-3.95, 5.73, 7.21], [-15.27, -0.74, 7.1], [-15.22, -4.39, 7.07], [-13.06, -6.43, 7.18], [-2.82, -0.01, 8.72], [-14.31, -5.52, 8.74], [-12.45, -2.49, 8.82], [-14.34, -2.48, 8.88], [-12.35, -0.51, 8.71], [-4.85, 4.14, 9.05], [-2.82, 2.0, 8.74], [-17.18, -0.02, 10.49], [-3.82, 2.96, 10.5], [-15.29, -2.52, 10.5], [-3.82, 6.18, 10.48], [-15.24, -0.5, 10.43], [-1.95, 4.1, 10.46], [-13.4, -6.63, 10.47], [-2.87, 0.01, 12.13], [-14.33, -5.54, 12.13], [-12.42, -2.52, 12.13], [-14.33, -2.5, 12.13], [-12.42, -0.55, 12.13], [-4.78, 4.11, 12.13], [-2.87, 1.97, 12.13], [-13.38, -8.57, 13.78], [-3.82, 3.03, 13.78], [-15.29, -2.52, 13.78], [-3.82, 6.07, 13.78], [-15.29, -0.55, 13.78], [-1.91, 4.11, 13.78], [-13.38, -6.6, 13.78], [-2.87, 0.01, 15.44], [-14.33, -5.54, 15.44], [-12.42, -2.52, 15.44], [-14.33, -2.5, 15.44], [-12.42, -0.55, 15.44], [-4.78, 4.11, 15.44], [-2.87, 1.97, 15.44], [-13.38, -8.57, 17.09], [-3.82, 3.03, 17.09], [-15.29, -2.52, 17.09], [-3.82, 6.07, 17.09], [-15.29, -0.55, 17.09], [-1.91, 4.11, 17.09], [-13.38, -6.6, 17.09], [-2.87, 0.01, 18.74], [-14.33, -5.54, 18.74], [-12.42, -2.52, 18.74], [-14.33, -2.5, 18.74], [-12.42, -0.55, 18.74], [-4.78, 4.11, 18.74], [-2.87, 1.97, 18.74], [-0.02, 0.0, 20.38], [-3.82, 3.05, 20.37], [-15.29, -2.52, 20.38], [-3.82, 6.08, 20.39], [-15.29, -0.59, 20.42], [-1.9, 4.15, 20.41], [-13.4, -6.59, 20.46], [-2.78, -0.0, 22.04], [-14.41, -5.59, 22.06], [-12.26, -2.61, 21.99], [-14.17, -2.34, 22.25], [-12.22, -0.6, 21.86], [-4.73, 4.11, 22.07], [-2.95, 1.91, 22.0], [-16.77, -0.26, 23.62], [-3.86, 2.95, 23.79], [-15.37, -3.48, 23.33], [-3.38, 6.31, 23.41], [-13.31, -0.07, 24.44], [-14.69, -3.48, 25.17], [-1.66, 1.51, 25.81], [-11.1, 0.28, 7.44], [-11.44, -5.14, 7.33], [-9.75, -2.56, 7.34], [-11.59, -2.84, 7.21], [-9.54, -0.74, 7.1], [-9.49, -4.39, 7.07], [-11.15, 2.14, 7.18], [-14.28, -0.01, 8.72], [-12.4, 3.05, 8.74], [-6.72, -2.49, 8.82], [-8.61, -2.48, 8.88], [-6.62, -0.51, 8.71], [-12.5, -4.44, 9.05], [-10.46, -6.57, 8.74], [-11.45, -0.02, 10.49], [-11.46, -5.61, 10.5], [-9.56, -2.52, 10.5], [-11.46, -2.4, 10.48], [-9.51, -0.5, 10.43], [-9.59, -4.48, 10.46], [-11.49, 1.94, 10.47], [-14.33, 0.01, 12.13], [-12.42, 3.03, 12.13], [-6.69, -2.52, 12.13], [-8.6, -2.5, 12.13], [-6.69, -0.55, 12.13], [-12.42, -4.47, 12.13], [-10.51, -6.6, 12.13], [-11.47, 0.01, 13.78], [-11.47, -5.54, 13.78], [-9.55, -2.52, 13.78], [-11.47, -2.5, 13.78], [-9.55, -0.55, 13.78], [-9.55, -4.47, 13.78], [-11.47, 1.97, 13.78], [-14.33, 0.01, 15.44], [-12.42, 3.03, 15.44], [-6.69, -2.52, 15.44], [-8.6, -2.5, 15.44], [-6.69, -0.55, 15.44], [-12.42, -4.47, 15.44], [-10.51, -6.6, 15.44], [-11.47, 0.01, 17.09], [-11.47, -5.54, 17.09], [-9.55, -2.52, 17.09], [-11.47, -2.5, 17.09], [-9.55, -0.55, 17.09], [-9.55, -4.47, 17.09], [-11.47, 1.97, 17.09], [-14.33, 0.01, 18.74], [-12.42, 3.03, 18.74], [-6.69, -2.52, 18.74], [-8.6, -2.5, 18.74], [-6.69, -0.55, 18.74], [-12.42, -4.47, 18.74], [-10.51, -6.6, 18.74], [-11.34, 0.07, 20.22], [-11.44, -5.5, 20.34], [-9.49, -2.53, 20.43], [-11.39, -2.59, 20.34], [-9.48, -0.55, 20.46], [-9.49, -4.48, 20.46], [-11.44, 1.99, 20.45], [-14.08, -0.09, 21.84], [-8.67, -5.55, 22.13], [-6.69, -2.56, 22.02], [-8.65, -2.54, 22.19], [-6.69, -0.57, 21.93], [-12.29, -4.52, 22.09], [-14.28, 1.83, 21.86], [-11.22, 0.08, 23.3], [-11.86, -6.2, 23.46], [-9.35, -2.34, 23.99], [-11.37, -2.37, 23.69], [-9.38, -0.23, 23.83], [-9.93, -5.3, 24.09], [-11.46, 1.93, 23.8], [-8.02, 0.5, 37.42], [-11.15, -0.72, 37.73], [-10.74, 1.12, 34.95], [-8.42, -1.34, 34.88], [-8.01, 0.5, 32.21], [-11.15, -0.72, 32.21], [-10.75, 1.14, 29.6], [-8.41, -1.31, 29.55], [-8.2, 0.3, 25.7], [-11.01, -0.69, 27.04], [-7.2, 4.18, 37.42], [-10.33, 2.95, 37.73], [-6.1, -3.78, 34.95], [-7.6, 2.34, 34.88], [-7.19, 4.17, 32.21], [-10.33, 2.95, 32.21], [-6.1, -3.76, 29.55], [-7.64, 2.37, 29.45], [-7.29, 3.97, 25.96], [-10.43, 2.98, 26.99], [-8.83, -3.17, 37.42], [-11.97, -4.39, 37.73], [-11.56, -2.56, 34.95], [-9.24, -5.01, 34.88], [-8.83, -3.17, 32.21], [-11.97, -4.4, 32.21], [-11.59, -2.63, 29.52], [-9.24, -5.0, 29.59], [-8.8, -3.14, 26.98], [-11.79, -4.63, 26.8], [-14.29, -1.95, 37.42], [-4.05, 5.4, 37.73], [-3.64, 7.24, 34.95], [-14.7, -3.79, 34.88], [-14.29, -1.95, 32.21], [-4.05, 5.4, 32.21], [-3.58, 7.22, 29.42], [-14.74, -3.84, 29.46], [-13.0, -2.08, 25.18], [-4.62, 5.58, 26.75], [-13.48, 1.73, 37.42], [-12.79, -8.07, 37.73], [-12.37, -6.23, 34.95], [-13.88, -0.11, 34.88], [-13.47, 1.73, 32.21], [-12.79, -8.07, 32.21], [-12.3, -6.37, 29.44], [-13.81, -0.11, 29.66], [-13.07, 1.82, 25.48], [-15.84, -0.01, 26.67], [-1.74, 2.95, 37.42], [-4.87, 1.73, 37.73], [-4.46, 3.57, 34.95], [-2.14, 1.11, 34.88], [-1.73, 2.95, 32.21], [-4.87, 1.73, 32.21], [-4.57, 3.64, 29.54], [-2.04, 1.06, 29.29], [-2.1, 3.48, 26.53], [-4.95, 1.79, 26.98], [-2.56, -0.72, 37.42], [-5.69, -1.95, 37.73], [-5.28, -0.11, 34.95], [-6.78, 6.01, 34.88], [-2.55, -0.72, 32.21], [-5.69, -1.95, 32.21], [-5.3, -0.11, 29.54], [-6.85, 6.06, 29.6], [-2.68, -0.31, 26.04], [-5.66, -1.95, 26.84]], "relaxed_positions_A": [[-5.37, 0.28, 7.44], [-9.53, 3.44, 7.33], [-4.01, -2.56, 7.34], [-5.86, -2.84, 7.21], [-3.81, -0.74, 7.1], [-7.58, 4.18, 7.07], [-5.42, 2.14, 7.18], [-8.55, -0.01, 8.72], [-6.66, 3.05, 8.74], [-4.81, 6.09, 8.82], [-6.7, 6.1, 8.88], [-0.88, -0.51, 8.71], [-10.59, 4.14, 9.05], [-8.55, 2.0, 8.74], [-5.71, -0.02, 10.49], [-9.55, 2.96, 10.5], [-7.65, 6.05, 10.5], [-5.73, -2.4, 10.48], [-3.78, -0.5, 10.43], [-7.68, 4.1, 10.46], [-5.75, 1.94, 10.47], [-8.6, 0.01, 12.13], [-6.69, 3.03, 12.13], [-4.78, 6.06, 12.13], [-6.69, 6.07, 12.13], [-0.96, -0.55, 12.13], [-10.51, 4.11, 12.13], [-8.6, 1.97, 12.13], [-5.73, 0.01, 13.78], [-9.55, 3.03, 13.78], [-7.64, 6.06, 13.78], [-5.73, -2.5, 13.78], [-3.82, -0.55, 13.78], [-7.64, 4.11, 13.78], [-5.73, 1.97, 13.78], [-8.6, 0.01, 15.44], [-6.69, 3.03, 15.44], [-4.78, 6.06, 15.44], [-6.69, 6.07, 15.44], [-0.96, -0.55, 15.44], [-10.51, 4.11, 15.44], [-8.6, 1.97, 15.44], [-5.73, 0.01, 17.09], [-9.55, 3.03, 17.09], [-7.64, 6.06, 17.09], [-5.73, -2.5, 17.09], [-3.82, -0.55, 17.09], [-7.64, 4.11, 17.09], [-5.73, 1.97, 17.09], [-8.6, 0.01, 18.74], [-6.69, 3.03, 18.74], [-4.78, 6.06, 18.74], [-6.69, 6.07, 18.74], [-0.96, -0.55, 18.74], [-10.51, 4.11, 18.74], [-8.6, 1.97, 18.74], [-5.68, 0.02, 20.32], [-9.57, 3.09, 20.39], [-7.63, 6.07, 20.42], [-5.72, -2.57, 20.35], [-3.79, -0.56, 20.46], [-7.62, 4.14, 20.43], [-5.75, 1.98, 20.44], [-8.49, 0.13, 22.03], [-6.67, 3.1, 22.04], [-4.7, 6.03, 22.07], [-6.6, 6.11, 22.08], [-0.84, -0.49, 22.27], [-10.6, 4.09, 22.08], [-8.55, 2.08, 22.03], [-5.53, -0.43, 23.47], [-9.53, 3.17, 23.75], [-7.47, 6.04, 23.82], [-5.43, -2.39, 23.31], [-3.58, -0.43, 24.01], [-6.28, 3.33, 24.14], [-6.71, 0.59, 24.44], [-13.01, -8.29, 7.44], [-3.8, 3.44, 7.33], [-15.48, -2.56, 7.34], [-3.95, 5.73, 7.21], [-15.27, -0.74, 7.1], [-15.22, -4.39, 7.07], [-13.06, -6.43, 7.18], [-2.82, -0.01, 8.72], [-14.31, -5.52, 8.74], [-12.45, -2.49, 8.82], [-14.34, -2.48, 8.88], [-12.35, -0.51, 8.71], [-4.85, 4.14, 9.05], [-2.82, 2.0, 8.74], [-17.18, -0.02, 10.49], [-3.82, 2.96, 10.5], [-15.29, -2.52, 10.5], [-3.82, 6.18, 10.48], [-15.24, -0.5, 10.43], [-1.95, 4.1, 10.46], [-13.4, -6.63, 10.47], [-2.87, 0.01, 12.13], [-14.33, -5.54, 12.13], [-12.42, -2.52, 12.13], [-14.33, -2.5, 12.13], [-12.42, -0.55, 12.13], [-4.78, 4.11, 12.13], [-2.87, 1.97, 12.13], [-13.38, -8.57, 13.78], [-3.82, 3.03, 13.78], [-15.29, -2.52, 13.78], [-3.82, 6.07, 13.78], [-15.29, -0.55, 13.78], [-1.91, 4.11, 13.78], [-13.38, -6.6, 13.78], [-2.87, 0.01, 15.44], [-14.33, -5.54, 15.44], [-12.42, -2.52, 15.44], [-14.33, -2.5, 15.44], [-12.42, -0.55, 15.44], [-4.78, 4.11, 15.44], [-2.87, 1.97, 15.44], [-13.38, -8.57, 17.09], [-3.82, 3.03, 17.09], [-15.29, -2.52, 17.09], [-3.82, 6.07, 17.09], [-15.29, -0.55, 17.09], [-1.91, 4.11, 17.09], [-13.38, -6.6, 17.09], [-2.87, 0.01, 18.74], [-14.33, -5.54, 18.74], [-12.42, -2.52, 18.74], [-14.33, -2.5, 18.74], [-12.42, -0.55, 18.74], [-4.78, 4.11, 18.74], [-2.87, 1.97, 18.74], [0.0, -0.03, 20.44], [-3.82, 3.02, 20.39], [-15.26, -2.51, 20.43], [-3.81, 6.13, 20.39], [-15.26, -0.58, 20.43], [-1.9, 4.13, 20.4], [-13.4, -6.62, 20.44], [-2.76, -0.03, 22.1], [-14.42, -5.67, 22.07], [-12.28, -2.55, 21.98], [-14.22, -2.35, 22.22], [-12.24, -0.58, 21.82], [-4.74, 4.08, 22.03], [-2.98, 1.88, 22.02], [-16.93, -0.53, 23.95], [-3.98, 3.02, 23.86], [-15.34, -3.61, 23.33], [-3.4, 6.13, 23.41], [-13.23, -0.05, 24.3], [-14.71, -3.55, 25.15], [-1.76, 1.31, 25.83], [-11.1, 0.28, 7.44], [-11.44, -5.14, 7.33], [-9.75, -2.56, 7.34], [-11.59, -2.84, 7.21], [-9.54, -0.74, 7.1], [-9.49, -4.39, 7.07], [-11.15, 2.14, 7.18], [-14.28, -0.01, 8.72], [-12.4, 3.05, 8.74], [-6.72, -2.49, 8.82], [-8.61, -2.48, 8.88], [-6.62, -0.51, 8.71], [-12.5, -4.44, 9.05], [-10.46, -6.57, 8.74], [-11.45, -0.02, 10.49], [-11.46, -5.61, 10.5], [-9.56, -2.52, 10.5], [-11.46, -2.4, 10.48], [-9.51, -0.5, 10.43], [-9.59, -4.48, 10.46], [-11.49, 1.94, 10.47], [-14.33, 0.01, 12.13], [-12.42, 3.03, 12.13], [-6.69, -2.52, 12.13], [-8.6, -2.5, 12.13], [-6.69, -0.55, 12.13], [-12.42, -4.47, 12.13], [-10.51, -6.6, 12.13], [-11.47, 0.01, 13.78], [-11.47, -5.54, 13.78], [-9.55, -2.52, 13.78], [-11.47, -2.5, 13.78], [-9.55, -0.55, 13.78], [-9.55, -4.47, 13.78], [-11.47, 1.97, 13.78], [-14.33, 0.01, 15.44], [-12.42, 3.03, 15.44], [-6.69, -2.52, 15.44], [-8.6, -2.5, 15.44], [-6.69, -0.55, 15.44], [-12.42, -4.47, 15.44], [-10.51, -6.6, 15.44], [-11.47, 0.01, 17.09], [-11.47, -5.54, 17.09], [-9.55, -2.52, 17.09], [-11.47, -2.5, 17.09], [-9.55, -0.55, 17.09], [-9.55, -4.47, 17.09], [-11.47, 1.97, 17.09], [-14.33, 0.01, 18.74], [-12.42, 3.03, 18.74], [-6.69, -2.52, 18.74], [-8.6, -2.5, 18.74], [-6.69, -0.55, 18.74], [-12.42, -4.47, 18.74], [-10.51, -6.6, 18.74], [-11.32, 0.08, 20.22], [-11.45, -5.52, 20.37], [-9.51, -2.52, 20.44], [-11.39, -2.55, 20.32], [-9.48, -0.55, 20.44], [-9.52, -4.48, 20.44], [-11.46, 2.01, 20.43], [-14.08, -0.04, 21.89], [-8.66, -5.52, 22.13], [-6.72, -2.56, 21.99], [-8.67, -2.55, 22.17], [-6.71, -0.58, 21.88], [-12.31, -4.45, 22.02], [-14.31, 1.87, 21.96], [-11.27, 0.06, 23.33], [-11.86, -5.93, 23.57], [-9.39, -2.3, 23.97], [-11.43, -2.33, 23.7], [-9.41, -0.24, 23.8], [-9.8, -5.12, 24.11], [-11.42, 1.96, 23.77], [-8.06, 0.5, 37.39], [-11.19, -0.73, 37.7], [-10.78, 1.11, 34.92], [-8.46, -1.34, 34.85], [-8.05, 0.49, 32.18], [-11.19, -0.73, 32.18], [-10.8, 1.13, 29.54], [-8.45, -1.36, 29.52], [-8.2, 0.31, 25.72], [-11.05, -0.7, 26.98], [-7.24, 4.17, 37.39], [-10.37, 2.95, 37.7], [-6.14, -3.79, 34.92], [-7.64, 2.33, 34.85], [-7.23, 4.17, 32.18], [-10.37, 2.94, 32.18], [-6.13, -3.77, 29.48], [-7.66, 2.33, 29.5], [-7.23, 3.91, 25.94], [-10.39, 2.96, 26.95], [-8.87, -3.18, 37.39], [-12.01, -4.4, 37.7], [-11.6, -2.56, 34.92], [-9.28, -5.02, 34.85], [-8.87, -3.18, 32.18], [-12.01, -4.41, 32.18], [-11.6, -2.61, 29.46], [-9.27, -5.0, 29.56], [-8.84, -3.17, 26.86], [-11.85, -4.59, 26.81], [-14.33, -1.95, 37.39], [-4.09, 5.4, 37.7], [-3.68, 7.23, 34.92], [-14.74, -3.79, 34.85], [-14.33, -1.96, 32.18], [-4.09, 5.39, 32.18], [-3.64, 7.21, 29.34], [-14.76, -3.83, 29.48], [-13.12, -2.04, 25.19], [-4.52, 5.48, 26.74], [-13.52, 1.72, 37.39], [-12.83, -8.08, 37.7], [-12.41, -6.24, 34.92], [-13.92, -0.12, 34.85], [-13.51, 1.72, 32.18], [-12.83, -8.08, 32.18], [-12.39, -6.28, 29.47], [-13.9, -0.11, 29.57], [-13.03, 1.86, 25.42], [-15.76, -0.09, 26.38], [-1.78, 2.95, 37.39], [-4.91, 1.72, 37.7], [-4.5, 3.56, 34.92], [-2.18, 1.11, 34.85], [-1.77, 2.94, 32.18], [-4.91, 1.72, 32.18], [-4.57, 3.6, 29.47], [-2.12, 1.09, 29.39], [-2.0, 3.32, 26.5], [-5.02, 1.75, 26.93], [-2.6, -0.73, 37.39], [-5.73, -1.95, 37.7], [-5.32, -0.11, 34.92], [-6.82, 6.0, 34.85], [-2.59, -0.73, 32.18], [-5.73, -1.96, 32.18], [-5.3, -0.12, 29.47], [-6.84, 6.05, 29.56], [-2.85, -0.5, 26.12], [-5.74, -2.0, 26.8]], "largest_force_eV_per_A": 0.059}, "notes_on_the_results": {"warnings": ["The Fermi level has reached r²SCAN's own conduction band, whose carriers hold it back, so the barriers are less sure. The edges are read just behind the relaxed atoms.", "A negative barrier's size isn't reliable, since the edges were corrected after the charge had settled, and the k-mesh misses the band's extremum. It means that there is little or no barrier, and that the other is about the gap.", "The joined cell has rearranged, moving an atom of O in InGaZnO₄ by 2.8 Å and an atom of Th in ThTe by 2.0 Å, and another search could end elsewhere.", "The crystals have begun to react or mix, and the values include that. These atoms have lost at least half of their shortest bonds to their own crystal, and are bonded to the other: 3 O of InGaZnO₄ (from In to Th) and 1 O of InGaZnO₄ (from Ga to Th)."]}, "run_times": ["structure search with the learned potential PET-MAD and D3 (301 atoms): 1,365 s on 16 vCPUs (AMD EPYC).", "r²SCAN+rVV10 potentials and edges of a bulk crystal in our DFT code (7 atoms): 7 s on 16 vCPUs (AMD EPYC).", "HSE06 band edges of a bulk crystal in our DFT code (7 atoms): 10 s on 16 vCPUs (AMD EPYC).", "r²SCAN+rVV10 relaxation of a slab in our DFT code, 3 runs (70 to 301 atoms): 158 to 1,600 s each on 16 vCPUs (AMD EPYC, Intel Xeon).", "r²SCAN+rVV10 single point of a slab in our DFT code (301 atoms): 378 s on 60 vCPUs (AMD EPYC).", "r²SCAN+rVV10 single point of a slab in our DFT code, 2 runs (70 to 231 atoms): 137 to 267 s each on 16 vCPUs (AMD EPYC, Intel Xeon)."]}